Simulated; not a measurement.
{"material": "C2/m Ga₂O₃(100) on C2/m Ga₄GeO₈(001)", "family": "junctions of semiconductors and insulators", "design": {"substrate": "Ga4GeO8", "film": "Ga2O3", "fit": 1}, "method": "One abrupt interface between two stoichiometric slabs in vacuum, at 0 K, with the film strained to the substrate. Indices are on the axes of each space group's standard setting. Each crystal was relaxed beforehand in r²SCAN+rVV10 in VASP. The learned potential PET-MAD ranked its faces and endings, and with D3 chose the arrangement, and but for magnetic metals and some other magnets set the film's thinning and inner displacements and each slab's far face, which DFT holds as they are. r²SCAN+rVV10 in our DFT code (PAW, 480 eV, dipole correction) relaxed up to 6 Å on each side of the interface, and the same atoms of each slab alone, for up to three pairs of endings. The values are those of the pair with the highest work of separation less the cost of its two cuts, which is the potential's less what the bare slabs gain in DFT. Band edges are those of the unstrained bulk crystals in HSE06, plus any spin–orbit shift from r²SCAN in VASP, lined up by the atoms' potentials in each slab's middle, and followed to the interface along any field there.", "check_against_measurements": {"summary": "The valence offsets were compared with published measurements on 103 pairs, whatever face was measured, and the conduction offsets on 40, many of them derived from measured gaps. They were 0.91 and 0.93 eV off (root mean square). Half of the valence offsets were within 0.38 eV, but 19 missed by over 1 eV, and the worst by 3.9 eV. Sorted afterwards, those with a face that is said to be made neutral by a partly filled plane, or with a warning of a field, did no better than predicting no change, and those with a gap of over 6 eV were about 1.2 eV off. The work and the dipole are unchecked. About a fifth of the library was added after this comparison: most of its magnets, ordered alloys and semimetals, every crystal of over 24 atoms, and those with Pr, Nd or a noble gas.", "properties": {"valence offset": {"bar": "missed, with a mean error in a change of 0.92 eV, against a bar of 0.35 and 1.76 for predicting no change", "least_change_taken_as_resolved": "0.95 eV"}, "conduction offset": {"bar": "missed, with a mean error in a change of 0.70 eV, against a bar of 0.35 and 1.42 for predicting no change", "least_change_taken_as_resolved": "0.95 eV"}}}, "known_limit": "Our DFT code often warns that a k-mesh, which is shifted off Γ, lacks the crystal's symmetry. For 107 bulk crystals with that warning, the HSE06 gaps were within 0.1 eV of VASP's. Its effect on the slabs is untested.", "warnings": ["Nothing tests how far the two crystals would react in time, or whether this interface could be grown. Other faces, endings or oxygen contents can give very different values."], "substrate": {"formula": "Ga4GeO8", "space_group": "C2/m", "lattice_lengths_A": [12.183, 3.007, 9.402], "face": "(001)", "cells_in_the_ending": 1, "outer_planes_before_relaxing": "O, Ga at 0.8 Å, GaO at 1.3 Å, O at 1.9 Å", "on_the_relaxed_bare_face": "each element's outermost atom lies at a depth of 0.0 Å for O, 0.9 Å for Ga and 3.5 Å for Ge", "hse06_gap_eV": 4.25, "r2scan_rvv10_gap_without_spin_orbit_coupling_eV": 3.02, "spin_orbit_coupling_included": true, "bare_ionisation_energy_eV": 9.16, "bare_electron_affinity_eV": 4.91}, "film": {"formula": "Ga2O3", "space_group": "C2/m", "lattice_lengths_A": [12.235, 3.04, 5.807], "face": "(100)", "cells_in_the_ending": 1, "outer_planes_before_relaxing": "GaO₂, Ga at 1.0 Å, O₂ at 2.1 Å", "on_the_relaxed_bare_face": "each element's outermost atom lies at a depth of 0.0 Å for O and 0.3 Å for Ga", "note": "The lattice lengths are the unstrained crystal's, and the bare levels the strained film's.", "hse06_gap_eV": 4.17, "r2scan_rvv10_gap_without_spin_orbit_coupling_eV": 2.97, "spin_orbit_coupling_included": true, "bare_ionisation_energy_eV": 8.12, "bare_electron_affinity_eV": 3.96}, "fit": "2 cells of Ga₂O₃(100) on 2 of Ga₄GeO₈(001), with [010] along [010], in 36.6 Å² and 158 atoms; the film is strained by +4.9% and −1.1% in the plane and −2.1% along its normal", "values": {"valence_offset_eV": -0.18, "conduction_offset_eV": -0.26, "work_of_separation_J_per_m2": 1.51, "shortest_distance_across_A": 1.86, "interface_dipole_eV": -1.22, "alignment": "staggered (type II), with the lower conduction edge in Ga₂O₃ and the higher valence edge in Ga₄GeO₈"}, "standard_errors": {}, "definitions": {"valence_offset_eV": "The film's valence edge less the substrate's.", "conduction_offset_eV": "The film's conduction edge less the substrate's.", "work_of_separation_J_per_m2": "The energy to part the interface into two relaxed slabs, with the film still strained.", "shortest_distance_across_A": "The shortest distance between an atom of the substrate and one of the film.", "interface_dipole_eV": "How far joining raises the film's levels against the substrate's, from where a common vacuum level puts them."}, "search": ["the learned potential PET-MAD, with D3's dispersion, relaxed 32 placings, and has a work of separation of 1.45 J/m² for this one", "Ga₄GeO₈ ends, before relaxing and in one cell of its face, in O, Ga at 0.8 Å, GaO at 1.3 Å, O at 1.9 Å", "Ga₂O₃ ends, before relaxing and in one cell of its face, in GaO₂, Ga at 1.0 Å, O₂ at 2.1 Å"], "other_endings": [], "bonding": "shortest distance across 1.86 Å (Ga–O, the film's atom first); contacts within 1.17 times their covalent radii and 0.7 Å of both atoms' shortest: Ga–O 5.5 per nm² at 1.86 Å, O–Ga 5.5 per nm² at 2.00 Å", "structure": {"cell_A": [[3.007, 0.0, 0.0], [0.0, 12.183, 0.0], [0.0, 0.0, 60.48]], "symbols": "O Ga O Ga O O Ge O O Ga O Ga O O Ga O Ga O O Ge O O Ga O Ga O O Ga O Ga O O Ge O O Ga O Ga O O Ga O Ga O O Ge O O Ga O Ga O O Ga O Ga O O Ge O O Ga O Ga O O Ga O Ga O O Ge O O Ga O Ga O O O Ga Ga O O Ga Ga O O O O Ga Ga O O Ga Ga O O O O Ga Ga O O Ga Ga O O O O Ga Ga O O Ga Ga O O O O Ga Ga O O Ga Ga O O O O Ga Ga O O Ga Ga O O O O Ga Ga O O Ga Ga O O O O Ga Ga O O Ga Ga O O", "substrate_atoms": 78, "positions_from_the_learned_potential_A": [[1.51, 1.3, 7.62], [1.5, 2.78, 8.65], [1.5, 4.7, 8.33], [0.0, 5.84, 8.54], [0.0, 2.65, 9.71], [1.5, 0.39, 10.38], [3.01, 1.4, 11.13], [1.5, 2.44, 11.74], [0.0, 0.59, 12.79], [1.5, 3.35, 13.3], [0.0, 4.36, 13.48], [1.5, 0.17, 13.91], [1.5, 2.09, 14.68], [1.5, 6.04, 15.27], [0.0, 1.87, 16.04], [3.01, 3.77, 16.47], [1.5, 4.78, 16.65], [1.5, 1.45, 17.16], [1.5, 5.65, 18.28], [1.5, 0.68, 18.82], [0.0, 1.8, 19.36], [0.0, 6.0, 20.48], [0.0, 2.67, 20.98], [1.5, 3.68, 21.16], [1.5, 5.58, 21.6], [0.0, 1.41, 22.37], [0.0, 5.36, 22.95], [1.5, 1.19, 23.73], [1.5, 3.09, 24.16], [3.01, 4.1, 24.34], [3.0, 0.79, 24.86], [0.0, 4.99, 25.94], [2.99, 12.17, 26.51], [1.47, 1.09, 27.1], [1.5, 5.08, 28.08], [1.5, 2.01, 28.73], [0.0, 3.02, 29.0], [0.03, 4.94, 29.21], [1.96, 0.59, 29.76], [0.0, 7.39, 7.62], [0.0, 8.87, 8.65], [0.0, 10.8, 8.33], [1.5, 11.93, 8.54], [1.5, 8.74, 9.71], [3.01, 6.48, 10.38], [1.5, 7.49, 11.13], [3.01, 8.53, 11.74], [1.5, 6.68, 12.79], [0.0, 9.44, 13.3], [1.5, 10.46, 13.48], [0.0, 6.26, 13.91], [0.0, 8.18, 14.68], [0.0, 12.14, 15.27], [1.5, 7.96, 16.04], [1.5, 9.86, 16.47], [3.01, 10.87, 16.65], [3.01, 7.54, 17.16], [0.0, 11.74, 18.28], [0.0, 6.77, 18.82], [1.5, 7.89, 19.36], [1.5, 12.09, 20.48], [1.5, 8.76, 20.98], [0.0, 9.78, 21.16], [0.0, 11.67, 21.6], [1.5, 7.5, 22.37], [1.5, 11.46, 22.95], [0.0, 7.28, 23.73], [0.0, 9.18, 24.16], [1.5, 10.19, 24.34], [1.51, 6.88, 24.86], [1.5, 11.08, 25.94], [1.51, 6.08, 26.51], [0.03, 7.18, 27.1], [3.01, 11.17, 28.08], [0.0, 8.1, 28.73], [1.5, 9.11, 29.0], [1.47, 11.03, 29.21], [2.56, 6.68, 29.77], [2.26, 12.17, 52.86], [2.26, 3.49, 52.84], [0.75, 4.79, 52.58], [2.26, 1.74, 52.08], [0.75, 1.72, 51.01], [0.76, 10.9, 50.7], [2.26, 4.77, 49.67], [0.76, 1.84, 49.07], [2.26, 3.08, 48.92], [2.26, 0.39, 48.87], [0.76, 1.65, 47.08], [0.75, 11.09, 47.0], [2.26, 0.16, 46.92], [0.76, 3.32, 46.19], [2.26, 3.27, 45.13], [2.26, 0.3, 45.01], [0.75, 0.25, 43.95], [2.26, 3.41, 43.22], [0.76, 4.67, 43.14], [0.75, 1.92, 43.06], [2.26, 3.18, 41.26], [2.26, 0.43, 41.19], [0.75, 1.69, 41.1], [2.26, 4.85, 40.37], [0.76, 4.8, 39.32], [0.75, 1.83, 39.19], [2.26, 1.78, 38.14], [0.76, 11.03, 37.41], [2.26, 0.11, 37.32], [2.26, 3.45, 37.25], [0.76, 4.73, 35.47], [0.6, 1.98, 35.31], [2.12, 3.24, 35.28], [0.56, 0.28, 34.56], [2.06, 0.17, 33.5], [2.01, 3.51, 33.38], [0.5, 3.46, 32.34], [1.92, 0.57, 31.63], [0.44, 1.71, 31.75], [1.03, 10.96, 31.15], [2.26, 6.08, 52.86], [2.26, 9.58, 52.84], [0.75, 10.88, 52.58], [2.26, 7.83, 52.08], [0.75, 7.82, 51.01], [0.76, 4.81, 50.7], [2.26, 10.87, 49.67], [0.76, 7.93, 49.07], [2.26, 9.17, 48.92], [2.26, 6.48, 48.87], [0.76, 7.74, 47.08], [0.75, 4.99, 47.0], [2.26, 6.25, 46.92], [0.76, 9.41, 46.19], [2.26, 9.36, 45.13], [2.26, 6.39, 45.01], [0.75, 6.34, 43.95], [2.26, 9.5, 43.22], [0.76, 10.76, 43.14], [0.75, 8.01, 43.06], [2.26, 9.27, 41.26], [2.26, 6.52, 41.19], [0.75, 7.78, 41.1], [2.26, 10.94, 40.37], [0.76, 10.89, 39.32], [0.75, 7.92, 39.19], [2.26, 7.87, 38.14], [0.76, 4.94, 37.41], [2.26, 6.2, 37.32], [2.26, 9.54, 37.25], [0.74, 10.82, 35.47], [0.91, 8.08, 35.32], [2.4, 9.33, 35.28], [0.95, 6.38, 34.56], [2.45, 6.26, 33.5], [2.51, 9.6, 33.38], [1.01, 9.55, 32.34], [2.6, 6.66, 31.63], [1.07, 7.8, 31.75], [0.46, 4.87, 31.15]], "relaxed_positions_A": [[1.51, 1.3, 7.62], [1.5, 2.78, 8.65], [1.5, 4.7, 8.33], [0.0, 5.84, 8.54], [0.0, 2.65, 9.71], [1.5, 0.39, 10.38], [3.01, 1.4, 11.13], [1.5, 2.44, 11.74], [0.0, 0.59, 12.79], [1.5, 3.35, 13.3], [0.0, 4.36, 13.48], [1.5, 0.17, 13.91], [1.5, 2.09, 14.68], [1.5, 6.04, 15.27], [0.0, 1.87, 16.04], [3.01, 3.77, 16.47], [1.5, 4.78, 16.65], [1.5, 1.45, 17.16], [1.5, 5.65, 18.28], [1.5, 0.68, 18.82], [0.0, 1.8, 19.36], [0.0, 6.0, 20.48], [0.0, 2.67, 20.98], [1.5, 3.68, 21.16], [1.5, 5.58, 21.6], [0.0, 1.41, 22.37], [0.0, 5.36, 22.95], [1.5, 1.19, 23.73], [1.5, 3.09, 24.16], [3.01, 4.1, 24.34], [3.0, 0.8, 24.85], [0.0, 4.99, 25.93], [3.0, 12.17, 26.51], [1.47, 1.09, 27.09], [1.5, 5.08, 28.07], [1.5, 2.02, 28.72], [-0.0, 3.03, 29.01], [0.03, 4.95, 29.2], [1.96, 0.6, 29.76], [0.0, 7.39, 7.62], [0.0, 8.87, 8.65], [0.0, 10.8, 8.33], [1.5, 11.93, 8.54], [1.5, 8.74, 9.71], [3.01, 6.48, 10.38], [1.5, 7.49, 11.13], [3.01, 8.53, 11.74], [1.5, 6.68, 12.79], [0.0, 9.44, 13.3], [1.5, 10.46, 13.48], [0.0, 6.26, 13.91], [0.0, 8.18, 14.68], [0.0, 12.14, 15.27], [1.5, 7.96, 16.04], [1.5, 9.86, 16.47], [3.01, 10.87, 16.65], [3.01, 7.54, 17.16], [0.0, 11.74, 18.28], [0.0, 6.77, 18.82], [1.5, 7.89, 19.36], [1.5, 12.09, 20.48], [1.5, 8.76, 20.98], [0.0, 9.78, 21.16], [0.0, 11.67, 21.6], [1.5, 7.5, 22.37], [1.5, 11.46, 22.95], [0.0, 7.28, 23.73], [0.0, 9.18, 24.16], [1.5, 10.19, 24.34], [1.51, 6.89, 24.85], [1.5, 11.08, 25.93], [1.52, 6.08, 26.51], [0.03, 7.18, 27.09], [3.01, 11.17, 28.07], [0.01, 8.11, 28.72], [1.5, 9.12, 29.01], [1.47, 11.04, 29.2], [2.56, 6.69, 29.76], [2.26, 12.18, 52.84], [2.26, 3.49, 52.82], [0.75, 4.79, 52.57], [2.26, 1.74, 52.06], [0.75, 1.73, 50.99], [0.75, 10.91, 50.68], [2.26, 4.78, 49.65], [0.75, 1.84, 49.05], [2.26, 3.09, 48.91], [2.26, 0.39, 48.85], [0.75, 1.66, 47.06], [0.75, 11.09, 46.99], [2.26, 0.16, 46.9], [0.75, 3.32, 46.17], [2.26, 3.27, 45.12], [2.26, 0.31, 44.99], [0.75, 0.26, 43.94], [2.26, 3.41, 43.21], [0.75, 4.67, 43.12], [0.75, 1.92, 43.05], [2.26, 3.18, 41.25], [2.26, 0.44, 41.17], [0.75, 1.69, 41.09], [2.26, 4.85, 40.36], [0.75, 4.8, 39.3], [0.75, 1.84, 39.18], [2.26, 1.79, 38.12], [0.75, 11.04, 37.39], [2.26, 0.11, 37.31], [2.26, 3.45, 37.23], [0.76, 4.73, 35.45], [0.61, 1.99, 35.31], [2.13, 3.24, 35.27], [0.57, 0.29, 34.55], [2.08, 0.18, 33.49], [2.03, 3.51, 33.38], [0.52, 3.46, 32.33], [1.93, 0.57, 31.62], [0.46, 1.72, 31.74], [1.02, 10.97, 31.15], [2.26, 6.08, 52.84], [2.26, 9.59, 52.82], [0.75, 10.88, 52.57], [2.26, 7.83, 52.06], [0.75, 7.82, 50.99], [0.75, 4.82, 50.68], [2.26, 10.87, 49.65], [0.75, 7.94, 49.05], [2.26, 9.18, 48.91], [2.26, 6.49, 48.85], [0.75, 7.75, 47.06], [0.75, 5.0, 46.99], [2.26, 6.25, 46.9], [0.75, 9.41, 46.17], [2.26, 9.36, 45.12], [2.26, 6.4, 44.99], [0.75, 6.35, 43.94], [2.26, 9.51, 43.21], [0.75, 10.76, 43.12], [0.75, 8.01, 43.05], [2.26, 9.28, 41.25], [2.26, 6.53, 41.17], [0.75, 7.78, 41.09], [2.26, 10.94, 40.36], [0.75, 10.89, 39.3], [0.75, 7.93, 39.18], [2.26, 7.88, 38.12], [0.75, 4.94, 37.39], [2.26, 6.2, 37.31], [2.26, 9.54, 37.23], [0.75, 10.82, 35.45], [0.89, 8.08, 35.31], [2.38, 9.33, 35.27], [0.93, 6.38, 34.55], [2.44, 6.27, 33.49], [2.48, 9.61, 33.38], [0.99, 9.55, 32.33], [2.58, 6.67, 31.62], [1.05, 7.81, 31.74], [0.48, 4.88, 31.15]], "largest_force_eV_per_A": 0.037}, "run_times": ["structure search with the learned potential PET-MAD and D3 (158 atoms): 303 s on 16 vCPUs (Intel Xeon).", "r²SCAN+rVV10 potentials and edges of a bulk crystal in our DFT code, 2 runs (10 to 13 atoms): 6 to 10 s each on 16 vCPUs (AMD EPYC, Intel Xeon).", "HSE06 band edges of a bulk crystal in our DFT code, 2 runs (10 to 13 atoms): 10 to 13 s each on 16 vCPUs (AMD EPYC, Intel Xeon).", "r²SCAN+rVV10 relaxation of a slab in our DFT code, 3 runs (78 to 158 atoms): 62 to 956 s each on 16 vCPUs (AMD EPYC).", "r²SCAN+rVV10 single point of a slab in our DFT code, 3 runs (78 to 158 atoms): 52 to 157 s each on 16 vCPUs (AMD EPYC, Intel Xeon)."]}